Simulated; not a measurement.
{"formula": "BaAu5Ga2", "space_group": "Pnma", "property": "Bader charges", "method": {"name": "r²SCAN, with Bader's analysis of the density", "program": "our DFT code", "known_error": "In our tests on over 100 crystals, our DFT code's and VASP's mean charges of an element differed by 0.01 e in the median, and by about 0.3 e at most, in perchlorates, where our DFT code's match a calculation with all the electrons."}, "notes": ["Sites are numbered by element in the order of the structure's list, and are given only where an element's atoms differ by 0.05 e or more.", "A Bader charge is not an oxidation state: in a salt it's usually smaller, and in an alloy it also counts how the atoms share the space.", "Our own script averages the atoms' charges, and gives any maximum of the density on a bond between two like atoms of a non-metal or metalloid to those atoms.", "Electrons between the atoms, as in an electride, count as an atom's unless the density has a maximum there.", "The values leave out spin–orbit coupling."], "values": {"mean_charges_e": {"Ba": 1.4, "Au": -0.54, "Ga": 0.66}, "charges_of_unlike_sites_e": {"Au1": -0.56, "Au2": -0.5, "Au3": -0.58}, "mean_basin_volumes_Å3": {"Ba": 24.7, "Au": 22.8, "Ga": 13.5}}, "structure": {"cell": {"a": 9.086, "b": 7.198, "c": 10.142}, "sites": [["Ba", "4c", 0.2466, 0.25, 0.1246], ["Au", "4c", 0.2008, 0.25, 0.7322], ["Au", "8d", 0.0586, 0.5433, 0.3649], ["Au", "8d", 0.1053, 0.5554, 0.8966], ["Ga", "4c", 0.1495, 0.25, 0.4776], ["Ga", "4c", 0.4504, 0.25, 0.6229]], "relaxed_in": "r²SCAN", "starting_structure": "a guess, made by putting other elements into another crystal's structure, and relaxing or resizing it with learned potentials"}, "ground_state": {"method": "r²SCAN", "program": "our DFT code", "energy_above_hull_meV_per_atom": 0, "magnetic_order": "none"}, "run_times": {"this_property": ["Our DFT code, r²SCAN single point with Bader charges (32 atoms, 144 k-points): 82 s on 16 vCPUs (Intel Xeon)."]}}